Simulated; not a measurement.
{"material": "P4₂/mnm ZnF₂(100) on P4₂/nmc HfO₂(001)", "family": "junctions of semiconductors and insulators", "design": {"substrate": "HfO2 P4_2/nmc", "film": "ZnF2", "fit": 1}, "method": "One abrupt interface between two stoichiometric slabs in vacuum, at 0 K, with the film strained to the substrate. Indices are on the axes of each space group's standard setting. Each crystal was relaxed beforehand in r²SCAN+rVV10 in VASP. The learned potential PET-MAD ranked its faces and endings, and with D3 chose the arrangement, and but for magnetic metals and some other magnets set the film's thinning and inner displacements and each slab's far face, which DFT holds as they are. r²SCAN+rVV10 in our DFT code (PAW, 480 eV, dipole correction) relaxed up to 6 Å on each side of the interface, and the same atoms of each slab alone, for up to three pairs of endings. The values are those of the pair with the highest work of separation less the cost of its two cuts, which is the potential's less what the bare slabs gain in DFT. Band edges are those of the unstrained bulk crystals in HSE06, plus any spin–orbit shift from r²SCAN in VASP, lined up by the atoms' potentials in each slab's middle, and followed to the interface along any field there.", "check_against_measurements": {"summary": "The valence offsets were compared with published measurements on 103 pairs, whatever face was measured, and the conduction offsets on 40, many of them derived from measured gaps. They were 0.91 and 0.93 eV off (root mean square). Half of the valence offsets were within 0.38 eV, but 19 missed by over 1 eV, and the worst by 3.9 eV. Sorted afterwards, those with a face that is said to be made neutral by a partly filled plane, or with a warning of a field, did no better than predicting no change, and those with a gap of over 6 eV were about 1.2 eV off. The work and the dipole are unchecked. About a fifth of the library was added after this comparison: most of its magnets, ordered alloys and semimetals, every crystal of over 24 atoms, and those with Pr, Nd or a noble gas.", "properties": {"valence offset": {"bar": "missed, with a mean error in a change of 0.92 eV, against a bar of 0.35 and 1.76 for predicting no change", "least_change_taken_as_resolved": "0.95 eV"}, "conduction offset": {"bar": "missed, with a mean error in a change of 0.70 eV, against a bar of 0.35 and 1.42 for predicting no change", "least_change_taken_as_resolved": "0.95 eV"}}}, "warnings": ["Nothing tests how far the two crystals would react in time, or whether this interface could be grown. Other faces, endings or oxygen contents can give very different values."], "caution": "Some of these results are doubtful; see the notes after them.", "substrate": {"formula": "HfO2", "space_group": "P4_2/nmc", "lattice_lengths_A": [3.564, 3.564, 5.152], "face": "(001)", "cells_in_the_ending": 1, "outer_planes_before_relaxing": "O, Hf at 1.0 Å, O at 2.1 Å, O at 2.6 Å", "on_the_relaxed_bare_face": "each element's outermost atom lies at a depth of 0.0 Å for O and 0.9 Å for Hf", "hse06_gap_eV": 6.3, "r2scan_rvv10_gap_without_spin_orbit_coupling_eV": 5.16, "spin_orbit_coupling_included": true, "bare_ionisation_energy_eV": 9.05, "bare_electron_affinity_eV": 2.75}, "film": {"formula": "ZnF2", "space_group": "P4_2/mnm", "lattice_lengths_A": [4.683, 4.683, 3.132], "face": "(100)", "cells_in_the_ending": 1, "outer_planes_before_relaxing": "F, Zn at 0.9 Å, F at 1.8 Å, F at 2.3 Å", "on_the_relaxed_bare_face": "each element's outermost atom lies at a depth of 0.0 Å for F and 1.0 Å for Zn", "note": "The lattice lengths are the unstrained crystal's, and the bare levels the strained film's.", "hse06_gap_eV": 6.15, "r2scan_rvv10_gap_without_spin_orbit_coupling_eV": 4.2, "spin_orbit_coupling_included": true, "bare_ionisation_energy_eV": 10.42, "bare_electron_affinity_eV": 4.26}, "fit": "5 cells of ZnF₂(100) on 6 of HfO₂(001), with [012] along [120], in 76.2 Å² and 246 atoms; the film is strained by +2.1% and +1.8% in the plane and −2.8% along its normal", "values": {"valence_offset_eV": -1.43, "conduction_offset_eV": -1.58, "work_of_separation_J_per_m2": 1.66, "shortest_distance_across_A": 1.89, "interface_dipole_eV": -0.07, "alignment": "staggered (type II), with the lower conduction edge in ZnF₂ and the higher valence edge in HfO₂"}, "standard_errors": {}, "definitions": {"valence_offset_eV": "The film's valence edge less the substrate's.", "conduction_offset_eV": "The film's conduction edge less the substrate's.", "work_of_separation_J_per_m2": "The energy to part the interface into two relaxed slabs, with the film still strained.", "shortest_distance_across_A": "The shortest distance between an atom of the substrate and one of the film.", "interface_dipole_eV": "How far joining raises the film's levels against the substrate's, from where a common vacuum level puts them."}, "search": ["the learned potential PET-MAD, with D3's dispersion, relaxed 32 placings, and has a work of separation of 1.61 J/m² for this one", "HfO₂ ends, before relaxing and in one cell of its face, in O, Hf at 1.0 Å, O at 2.1 Å, O at 2.6 Å", "ZnF₂ ends, before relaxing and in one cell of its face, in F, Zn at 0.9 Å, F at 1.8 Å, F at 2.3 Å"], "other_endings": [], "bonding": "shortest distance across 1.89 Å (Zn–O, the film's atom first); contacts within 1.17 times their covalent radii and 0.7 Å of both atoms' shortest: Zn–O 7.9 per nm² at 1.89–2.03 Å, F–Hf 10.5 per nm² at 2.15–2.32 Å", "structure": {"cell_A": [[3.564, 7.128, 0.0], [-7.128, 7.128, 0.0], [0.0, 0.0, 50.4]], "symbols": "O Hf O O Hf O O Hf O O Hf O O Hf O O Hf O O Hf O O Hf O O Hf O O Hf O O Hf O O Hf O O Hf O O Hf O O Hf O O Hf O O Hf O O Hf O O Hf O O Hf O O Hf O O Hf O O Hf O O Hf O O Hf O O Hf O O Hf O O Hf O O Hf O O Hf O O Hf O O Hf O O Hf O O Hf O O Hf O O Hf O O Hf O O Hf O O Hf O O Hf O O Hf O O Hf O F Zn F F Zn F F Zn F F Zn F F Zn F F Zn F F Zn F F Zn F F Zn F F Zn F F Zn F F Zn F F Zn F F Zn F F Zn F F Zn F F Zn F F Zn F F Zn F F Zn F F Zn F F Zn F F Zn F F Zn F F Zn F F Zn F F Zn F F Zn F F Zn F F Zn F F Zn F F Zn F F Zn F F Zn F F Zn F F Zn F F Zn F F Zn F F Zn F F Zn F", "substrate_atoms": 126, "positions_from_the_learned_potential_A": [[-1.81, 3.57, 7.09], [-1.8, 5.35, 8.03], [-3.59, 5.36, 8.97], [-1.8, 3.57, 9.7], [-0.02, 10.69, 10.67], [-3.57, 5.35, 11.67], [-1.78, 3.56, 12.27], [-1.78, 5.35, 13.28], [-3.56, 5.35, 14.32], [-1.78, 3.56, 14.82], [-3.56, 3.56, 15.86], [-3.56, 5.35, 16.9], [-1.78, 3.56, 17.4], [-1.78, 5.35, 18.43], [-3.57, 5.38, 19.46], [-1.81, 3.57, 19.98], [-3.57, 3.63, 21.04], [-3.58, 5.38, 22.07], [-1.76, 3.59, 22.57], [-1.59, 5.34, 23.58], [-3.35, 5.32, 24.6], [-1.81, 7.14, 7.09], [-1.8, 8.92, 8.03], [-3.59, 8.92, 8.97], [-1.8, 7.14, 9.7], [-3.59, 7.13, 10.67], [-3.57, 8.91, 11.67], [-1.78, 7.13, 12.27], [-1.78, 8.91, 13.28], [-3.56, 8.91, 14.32], [-1.78, 7.13, 14.82], [-3.56, 7.13, 15.86], [-3.56, 8.91, 16.9], [-1.78, 7.13, 17.4], [-1.78, 8.91, 18.43], [-3.56, 8.91, 19.44], [-1.77, 7.11, 20.05], [-3.56, 7.13, 21.05], [-3.43, 8.91, 21.99], [-1.73, 7.17, 22.74], [-1.98, 8.98, 23.67], [-3.84, 8.92, 24.53], [-1.81, 10.7, 7.09], [-1.8, 12.48, 8.03], [-3.59, 12.48, 8.97], [-1.8, 10.7, 9.7], [-3.59, 10.69, 10.67], [-3.57, 12.48, 11.67], [-1.78, 10.69, 12.27], [-5.35, 5.35, 13.28], [-3.56, 12.47, 14.32], [-1.78, 10.69, 14.82], [-3.56, 10.69, 15.86], [-3.56, 12.47, 16.9], [-1.78, 10.69, 17.4], [-5.35, 5.35, 18.43], [-3.55, 12.51, 19.44], [-1.77, 10.71, 19.99], [-3.56, 10.69, 21.02], [-3.76, 12.49, 21.98], [-1.88, 10.8, 22.65], [-5.26, 5.36, 23.79], [-3.66, 12.71, 24.6], [-5.37, 7.14, 7.09], [-5.37, 8.92, 8.03], [-0.02, 1.79, 8.97], [-5.37, 7.14, 9.7], [3.54, 7.13, 10.67], [-0.0, 1.78, 11.67], [-5.34, 7.13, 12.27], [-5.35, 8.91, 13.28], [0.0, 1.78, 14.32], [-5.35, 7.13, 14.82], [0.0, 0.0, 15.86], [0.0, 1.78, 16.9], [-5.35, 7.13, 17.4], [-5.35, 8.91, 18.43], [-0.01, 1.81, 19.46], [-5.35, 7.17, 20.04], [0.0, 0.01, 21.05], [-0.04, 1.79, 22.04], [-5.41, 7.11, 22.71], [-5.64, 8.94, 23.66], [-0.21, 1.35, 24.68], [1.76, 3.57, 7.09], [1.76, 5.35, 8.03], [-0.02, 5.36, 8.97], [1.76, 3.57, 9.7], [-0.02, 3.56, 10.67], [-0.0, 5.35, 11.67], [-5.34, 10.69, 12.27], [1.78, 5.35, 13.28], [-0.0, 5.35, 14.32], [1.78, 3.56, 14.82], [0.0, 3.56, 15.86], [-0.0, 5.35, 16.9], [1.78, 3.56, 17.4], [1.78, 5.35, 18.43], [0.0, 5.31, 19.44], [-5.33, 10.69, 19.95], [0.01, 3.56, 20.97], [-0.0, 5.34, 22.01], [-5.38, 10.62, 22.51], [1.83, 5.29, 23.51], [0.12, 5.73, 24.63], [1.76, 7.14, 7.09], [1.76, 8.92, 8.03], [-0.02, 8.92, 8.97], [1.76, 7.14, 9.7], [-0.02, 7.13, 10.67], [-0.0, 8.91, 11.67], [1.78, 7.13, 12.27], [1.78, 8.91, 13.28], [0.0, 8.91, 14.32], [1.78, 7.13, 14.82], [0.0, 7.13, 15.86], [0.0, 8.91, 16.9], [1.78, 7.13, 17.4], [1.78, 8.91, 18.43], [-0.01, 8.88, 19.46], [1.77, 7.15, 20.04], [0.01, 7.22, 21.1], [-0.05, 9.01, 22.06], [1.65, 7.2, 22.72], [1.64, 9.01, 23.68], [-0.06, 9.05, 24.68], [-4.92, 9.66, 43.31], [0.54, 2.3, 42.34], [1.5, 3.97, 41.45], [-5.95, 8.18, 40.93], [-4.11, 8.05, 40.02], [-0.13, 3.66, 39.12], [-4.77, 9.37, 38.66], [0.53, 2.35, 37.75], [1.54, 3.89, 36.84], [-5.95, 8.16, 36.38], [-4.11, 8.05, 35.47], [-0.13, 3.66, 34.56], [-4.76, 9.36, 34.1], [0.53, 2.35, 33.2], [1.54, 3.89, 32.29], [-5.95, 8.16, 31.83], [-4.11, 8.05, 30.92], [-0.17, 3.69, 29.95], [-4.77, 9.4, 29.51], [0.51, 2.35, 28.59], [1.51, 3.93, 27.67], [-5.82, 8.25, 27.22], [-3.93, 8.15, 26.35], [-1.47, 3.66, 25.08], [0.07, 6.8, 43.31], [-1.59, 6.58, 42.34], [-0.64, 8.24, 41.45], [-0.96, 5.33, 40.93], [0.88, 5.2, 40.02], [-2.27, 7.94, 39.12], [0.22, 6.52, 38.66], [-1.61, 6.62, 37.75], [-0.6, 8.17, 36.84], [-0.96, 5.31, 36.38], [0.88, 5.2, 35.47], [-2.27, 7.93, 34.56], [0.23, 6.51, 34.1], [-1.61, 6.62, 33.2], [-0.6, 8.17, 32.29], [-0.96, 5.31, 31.83], [0.88, 5.2, 30.92], [-2.29, 7.95, 29.97], [0.3, 6.48, 29.51], [-1.57, 6.58, 28.79], [-0.51, 8.03, 27.78], [-1.07, 5.27, 27.32], [0.68, 5.11, 26.37], [-1.99, 7.69, 25.52], [-2.07, 11.08, 43.31], [-3.73, 10.86, 42.34], [-2.77, 12.52, 41.45], [-3.1, 9.61, 40.93], [-1.26, 9.48, 40.02], [-4.41, 12.22, 39.12], [-1.92, 10.79, 38.66], [-3.75, 10.9, 37.75], [-2.74, 12.44, 36.84], [-3.09, 9.59, 36.38], [-1.26, 9.48, 35.47], [-4.41, 12.21, 34.56], [-1.91, 10.79, 34.1], [-3.75, 10.9, 33.2], [-2.74, 12.44, 32.29], [-3.09, 9.59, 31.83], [-1.26, 9.48, 30.92], [-4.41, 12.23, 29.97], [-1.97, 10.81, 29.6], [-3.75, 10.93, 28.57], [-2.77, 12.46, 27.64], [-2.91, 9.5, 27.36], [-0.98, 9.33, 26.42], [1.46, 3.62, 24.97], [-0.64, 1.1, 43.31], [1.26, 8.01, 42.34], [-1.35, 2.54, 41.45], [1.89, 6.76, 40.93], [-3.4, 13.75, 40.02], [0.58, 9.37, 39.12], [-0.49, 0.81, 38.66], [1.24, 8.05, 37.75], [-1.31, 2.46, 36.84], [1.9, 6.74, 36.38], [-3.4, 13.75, 35.47], [0.58, 9.36, 34.56], [-0.49, 0.81, 34.1], [1.24, 8.05, 33.2], [-1.31, 2.46, 32.29], [1.9, 6.74, 31.83], [-3.4, 13.75, 30.92], [0.58, 9.37, 29.99], [-0.45, 0.76, 29.52], [1.33, 8.04, 28.62], [-1.24, 2.28, 27.63], [1.85, 6.67, 27.0], [-3.53, 14.12, 26.08], [-1.91, 10.73, 25.15], [-2.78, 5.38, 43.31], [-4.45, 5.16, 42.34], [-3.49, 6.82, 41.45], [-3.82, 3.9, 40.93], [-1.97, 3.77, 40.02], [-5.12, 6.51, 39.12], [-2.63, 5.09, 38.66], [-4.46, 5.2, 37.75], [-3.45, 6.74, 36.84], [-3.81, 3.89, 36.38], [-1.97, 3.77, 35.47], [-5.12, 6.51, 34.56], [-2.63, 5.08, 34.1], [-4.46, 5.2, 33.2], [-3.45, 6.74, 32.29], [-3.81, 3.89, 31.83], [-1.97, 3.77, 30.92], [-5.13, 6.58, 29.97], [-2.71, 5.13, 29.58], [-4.61, 5.2, 28.69], [-3.41, 6.52, 27.53], [-0.25, 10.9, 27.43], [-2.7, 4.85, 26.31], [-5.18, 6.79, 25.4]], "relaxed_positions_A": [[-1.81, 3.57, 7.09], [-1.8, 5.35, 8.03], [-3.59, 5.36, 8.97], [-1.8, 3.57, 9.7], [-0.02, 10.69, 10.67], [-3.57, 5.35, 11.67], [-1.78, 3.56, 12.27], [-1.78, 5.35, 13.28], [-3.56, 5.35, 14.32], [-1.78, 3.56, 14.82], [-3.56, 3.56, 15.86], [-3.56, 5.35, 16.9], [-1.78, 3.56, 17.4], [-1.78, 5.35, 18.43], [-3.57, 5.38, 19.47], [-1.81, 3.57, 19.98], [-3.57, 3.63, 21.03], [-3.58, 5.38, 22.08], [-1.76, 3.59, 22.56], [-1.59, 5.35, 23.57], [-3.35, 5.32, 24.6], [-1.81, 7.14, 7.09], [-1.8, 8.92, 8.03], [-3.59, 8.92, 8.97], [-1.8, 7.14, 9.7], [-3.59, 7.13, 10.67], [-3.57, 8.91, 11.67], [-1.78, 7.13, 12.27], [-1.78, 8.91, 13.28], [-3.56, 8.91, 14.32], [-1.78, 7.13, 14.82], [-3.56, 7.13, 15.86], [-3.56, 8.91, 16.9], [-1.78, 7.13, 17.4], [-1.78, 8.91, 18.43], [-3.56, 8.91, 19.45], [-1.77, 7.11, 20.05], [-3.56, 7.14, 21.04], [-3.45, 8.91, 22.0], [-1.74, 7.17, 22.73], [-1.98, 8.98, 23.65], [-3.85, 8.9, 24.53], [-1.81, 10.7, 7.09], [-1.8, 12.48, 8.03], [-3.59, 12.48, 8.97], [-1.8, 10.7, 9.7], [-3.59, 10.69, 10.67], [-3.57, 12.48, 11.67], [-1.78, 10.69, 12.27], [-5.35, 5.35, 13.28], [-3.56, 12.47, 14.32], [-1.78, 10.69, 14.82], [-3.56, 10.69, 15.86], [-3.56, 12.47, 16.9], [-1.78, 10.69, 17.4], [-5.35, 5.35, 18.43], [-3.55, 12.51, 19.45], [-1.78, 10.71, 19.99], [-3.56, 10.69, 21.01], [-3.75, 12.49, 21.98], [-1.89, 10.79, 22.65], [-5.26, 5.35, 23.78], [-3.67, 12.71, 24.6], [-5.37, 7.14, 7.09], [-5.37, 8.92, 8.03], [-0.02, 1.79, 8.97], [-5.37, 7.14, 9.7], [3.54, 7.13, 10.67], [-0.0, 1.78, 11.67], [-5.34, 7.13, 12.27], [-5.35, 8.91, 13.28], [0.0, 1.78, 14.32], [-5.35, 7.13, 14.82], [0.0, 0.0, 15.86], [0.0, 1.78, 16.9], [-5.35, 7.13, 17.4], [-5.35, 8.91, 18.43], [-0.01, 1.81, 19.47], [-5.35, 7.17, 20.04], [-0.0, 0.01, 21.05], [-0.04, 1.8, 22.05], [-5.41, 7.11, 22.72], [-5.64, 8.94, 23.65], [-0.2, 1.35, 24.67], [1.76, 3.57, 7.09], [1.76, 5.35, 8.03], [-0.02, 5.36, 8.97], [1.76, 3.57, 9.7], [-0.02, 3.56, 10.67], [-0.0, 5.35, 11.67], [-5.34, 10.69, 12.27], [1.78, 5.35, 13.28], [0.0, 5.35, 14.32], [1.78, 3.56, 14.82], [0.0, 3.56, 15.86], [0.0, 5.35, 16.9], [1.78, 3.56, 17.4], [1.78, 5.35, 18.43], [0.0, 5.31, 19.45], [-5.33, 10.69, 19.95], [0.01, 3.57, 20.96], [-0.0, 5.35, 22.01], [-5.38, 10.62, 22.5], [1.83, 5.3, 23.49], [0.12, 5.74, 24.63], [1.76, 7.14, 7.09], [1.76, 8.92, 8.03], [-0.02, 8.92, 8.97], [1.76, 7.14, 9.7], [-0.02, 7.13, 10.67], [-0.0, 8.91, 11.67], [1.78, 7.13, 12.27], [1.78, 8.91, 13.28], [0.0, 8.91, 14.32], [1.78, 7.13, 14.82], [0.0, 7.13, 15.86], [0.0, 8.91, 16.9], [1.78, 7.13, 17.4], [1.78, 8.91, 18.43], [-0.01, 8.89, 19.47], [1.77, 7.15, 20.04], [0.01, 7.22, 21.08], [-0.05, 9.01, 22.07], [1.65, 7.2, 22.71], [1.64, 9.01, 23.66], [-0.06, 9.05, 24.68], [-4.92, 9.65, 43.28], [0.54, 2.29, 42.32], [1.5, 3.96, 41.42], [-5.95, 8.17, 40.9], [-4.11, 8.04, 39.99], [-0.13, 3.65, 39.09], [-4.77, 9.36, 38.63], [0.53, 2.34, 37.72], [1.54, 3.88, 36.81], [-5.94, 8.15, 36.35], [-4.11, 8.04, 35.44], [-0.13, 3.65, 34.53], [-4.76, 9.35, 34.07], [0.53, 2.34, 33.17], [1.54, 3.88, 32.26], [-5.94, 8.15, 31.8], [-4.11, 8.04, 30.89], [-0.16, 3.67, 29.95], [-4.77, 9.4, 29.51], [0.51, 2.34, 28.57], [1.5, 3.95, 27.68], [-5.82, 8.25, 27.22], [-3.94, 8.12, 26.33], [-1.47, 3.66, 25.08], [0.07, 6.79, 43.28], [-1.59, 6.57, 42.32], [-0.64, 8.23, 41.42], [-0.96, 5.32, 40.9], [0.88, 5.19, 39.99], [-2.27, 7.93, 39.09], [0.22, 6.51, 38.63], [-1.61, 6.61, 37.72], [-0.6, 8.16, 36.81], [-0.95, 5.3, 36.35], [0.88, 5.19, 35.44], [-2.27, 7.92, 34.53], [0.23, 6.5, 34.07], [-1.61, 6.61, 33.17], [-0.6, 8.16, 32.26], [-0.95, 5.3, 31.8], [0.88, 5.19, 30.89], [-2.29, 7.93, 29.96], [0.29, 6.47, 29.51], [-1.58, 6.58, 28.74], [-0.52, 8.05, 27.79], [-1.06, 5.26, 27.31], [0.69, 5.09, 26.34], [-1.99, 7.69, 25.53], [-2.06, 11.07, 43.28], [-3.73, 10.85, 42.32], [-2.77, 12.51, 41.42], [-3.1, 9.6, 40.9], [-1.26, 9.47, 39.99], [-4.41, 12.21, 39.09], [-1.91, 10.78, 38.63], [-3.75, 10.89, 37.72], [-2.74, 12.43, 36.81], [-3.09, 9.58, 36.35], [-1.26, 9.47, 35.44], [-4.41, 12.2, 34.53], [-1.91, 10.78, 34.07], [-3.75, 10.89, 33.17], [-2.74, 12.43, 32.26], [-3.09, 9.58, 31.8], [-1.26, 9.47, 30.89], [-4.41, 12.2, 29.97], [-1.96, 10.81, 29.6], [-3.75, 10.92, 28.54], [-2.77, 12.45, 27.67], [-2.93, 9.47, 27.38], [-0.99, 9.32, 26.4], [1.44, 3.62, 24.97], [-0.64, 1.09, 43.28], [1.26, 8.0, 42.32], [-1.35, 2.53, 41.42], [1.89, 6.75, 40.9], [-3.39, 13.74, 39.99], [0.58, 9.36, 39.09], [-0.49, 0.8, 38.63], [1.24, 8.04, 37.72], [-1.31, 2.45, 36.81], [1.9, 6.73, 36.35], [-3.39, 13.74, 35.44], [0.58, 9.35, 34.53], [-0.49, 0.8, 34.07], [1.24, 8.04, 33.17], [-1.31, 2.45, 32.26], [1.9, 6.73, 31.8], [-3.39, 13.74, 30.89], [0.59, 9.34, 29.98], [-0.46, 0.76, 29.52], [1.33, 8.02, 28.59], [-1.26, 2.3, 27.65], [1.85, 6.68, 27.0], [-3.55, 14.13, 26.05], [-1.91, 10.73, 25.16], [-2.78, 5.37, 43.28], [-4.45, 5.15, 42.32], [-3.49, 6.81, 41.42], [-3.82, 3.89, 40.9], [-1.97, 3.76, 39.99], [-5.12, 6.5, 39.09], [-2.63, 5.08, 38.63], [-4.46, 5.19, 37.72], [-3.45, 6.73, 36.81], [-3.81, 3.88, 36.35], [-1.97, 3.76, 35.44], [-5.12, 6.5, 34.53], [-2.63, 5.07, 34.07], [-4.46, 5.19, 33.17], [-3.45, 6.73, 32.26], [-3.81, 3.88, 31.8], [-1.97, 3.76, 30.89], [-5.12, 6.55, 29.97], [-2.69, 5.12, 29.58], [-4.6, 5.19, 28.66], [-3.4, 6.51, 27.54], [-0.24, 10.89, 27.42], [-2.68, 4.82, 26.3], [-5.17, 6.73, 25.44]], "largest_force_eV_per_A": 0.052}, "notes_on_the_results": {"warnings": ["The joined cell has rearranged, moving an atom of F in ZnF₂ by 2.9 Å, and another search could end elsewhere.", "The crystals have begun to react or mix, and the values include that. These atoms have lost at least half of their shortest bonds to their own crystal, and are bonded to the other: 3 F of ZnF₂ (from Zn to Hf)."]}, "run_times": ["structure search with the learned potential PET-MAD and D3 (246 atoms): 1,045 s on 16 vCPUs (AMD EPYC).", "r²SCAN+rVV10 potentials and edges of a bulk crystal in our DFT code, 2 runs (6 atoms): 4 to 5 s each on 16 vCPUs (AMD EPYC).", "HSE06 band edges of a bulk crystal in our DFT code, 2 runs (6 atoms): 7 s each on 16 vCPUs (AMD EPYC).", "r²SCAN+rVV10 relaxation of a slab in our DFT code, 3 runs (120 to 246 atoms): 148 to 704 s each on 16 vCPUs (AMD EPYC, Intel Xeon).", "r²SCAN+rVV10 single point of a slab in our DFT code, 3 runs (120 to 246 atoms): 117 to 531 s each on 16 vCPUs (Intel Xeon)."]}